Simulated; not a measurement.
{"property": "binding of a point defect to a dislocation", "host": "Mo", "host_structure": "bcc", "dislocation": "⟨100⟩ edge dislocation", "burgers_vector": "⟨100⟩, 3.13 Å long", "line": "⟨011⟩", "glide_plane": "{011}", "defect": "interstitial Mo", "series": ["Interstitials at the ⟨100⟩ edge dislocation in Mo, by defect", "Interstitial Mo at the dislocations of Mo, by dislocation", "Interstitial Mo at the ⟨100⟩ edge dislocation in bcc elements, by host"], "definition": "The defect's energy in the perfect crystal less that at its best place found at the core, each over the same cell without it, so that a positive value means attraction. The defect is defined by the atoms added and removed, and may take any shape.", "cell": "A periodic cell of 588 atoms, 8.9 Å long along the line, has two straight dislocations of opposite sign. Each lies 20 Å from the nearest other, and the cell was strained to cancel its mean normal stresses across the line, which leaves shear stresses of up to 0.5 GPa. One dislocation takes the defect.", "method": "Plane-wave PAW DFT in our DFT code, at 0 K, with no vibrations or spin–orbit coupling. Every run has a cutoff of 330 eV (the middle of its fade, and below the program's default for many elements) and Gaussian smearing of 0.25 eV. PBEsol relaxed the structures, at its own lattice. The values in r²SCAN and RPBE are single points on those, scaled to each one's own volume. Each supercell's energy follows our DFT code's search for lower electronic states, magnetic ones included. The reference is a perfect supercell of 252 atoms with the same length along the line. Forces are under 0.02 eV/Å, with the atoms over 11 Å across the line from the defect held, on a 1×1×2 k-mesh that is shifted by a quarter step. Half-shifted meshes of 2×2×7 and 3×3×7 in the two cells, run from the same moments with no new search, change PBEsol's binding by +0.18 eV, which is added to each method's value. They also decide between places within 0.08 eV.", "search": "At the core the learned potential PET-MAD made 96 relaxations, from unlike hollows and other places and from random leaps. DFT relaxed 4 structures: the lowest of those. The perfect crystal was searched likewise, with 4 in DFT.", "known_errors": "This kind of calculation narrowly missed its check against measurements. r²SCAN gave 9 of 13 bindings within a factor of 1.5 (median error 18%), while H in Al, N in Fe, O in Ta and Ag in Al were 36 to 70% too weak. Differences between like cases had 13 of 16 signs right, but a median error of 53%, where 50% was allowed. That covers only the hosts Al, Fe, Ni, Cu, Ag, Ta and W. In a test with embedded-atom potentials, this cell bound a vacancy 3% more strongly in W and 0% more strongly in Fe than a cell over twice as wide. In 5 DFT repeats, a line at least half as long again changed the binding by 0.015 eV (3%) on average. In 11 random cases, a search twice as wide and from another seed changed none by over 0.03 eV (3%). On nine bindings in Al, Cu, Mo and W, eight of them in smaller cells, r²SCAN in VASP differed by 0.012 eV (2%) on average, and by at most 0.035 eV (9%). On 27 in Al, Nb and Ta it differed by 0.029 eV (4%) on average, and most for Fe, whose moments differed too: by 0.12 eV (14%) in Ta, and by 0.23 eV in Nb, where our DFT code found no binding. In 58 tests of r²SCAN, PBEsol and RPBE on small cells, these settings gave forces within 0.5% of those at 600 eV with the default cores.", "doubts": ["Some of these results are doubtful; see the notes after them."], "binding_energy_eV": {"PBEsol": 8.2, "r²SCAN": 8.31, "RPBE": 7.78}, "agreement": "All find attraction. They span 0.53 eV, or 7% of their mean size.", "by_place": {"about": "PBEsol's binding at each unlike place that it relaxed, on the relaxations' mesh, plus the finer meshes' change of the best place's binding. So the other rows can be 0.1 eV off.", "columns": ["x from the core's middle (Å)", "y", "the clean site's volume (% over the crystal's)", "nearest atoms", "binding (eV)"], "rows": [[0.8, 1.0, 10.8, "5 Mo at 1.26–2.71 Å from the defect's middle", 8.2], [-0.4, 1.0, 15.3, "a central Mo with 7 Mo at 2.42–2.77 Å", 7.67], [0.5, 0.8, 14.5, "a central Mo with 7 Mo at 2.42–2.76 Å", 7.56]]}, "structures_in_PBEsol": {"about": "Of the main states. Atoms are given in Å from the middle of the defect, with z along the line, and at the core y normal to {011}. The crystal's nearest neighbours are 2.71 Å apart. An interstitial's clean site is the six nearest atoms of the clean cell.", "clean_core": {"atoms_unlike_the_crystal's_by_common_neighbour_analysis_in_4.43_ang_of_line": {"other": 12}}, "at_the_core": {"ang_from_the_core's_middle": 1.3, "side": "away from the extra half-plane (stretched)", "clean_site's_Voronoi_volume_percent_over_the_crystal's": 10.8, "nearest_atoms": "5 Mo at 1.26–2.71 Å from the defect's middle", "host_atoms_that_moved_over_0.3_bonds": 1, "moment_added_to_the_cell_muB": 0.0, "atoms": ["Mo 0.00 -0.01 -1.26", "Mo 0.00 0.00 1.29", "Mo 0.03 -2.35 0.01", "Mo -1.71 2.09 0.01", "Mo 1.75 2.07 0.01", "Mo -0.09 2.20 -2.35", "Mo -0.09 2.20 2.38", "Mo -2.38 0.15 -2.30", "Mo 2.43 0.15 -2.26", "Mo -2.38 0.15 2.32", "Mo 2.43 0.15 2.29", "Mo -2.77 -2.05 0.01", "Mo -1.40 -2.26 -2.21", "Mo 1.42 -2.25 -2.24", "Mo -1.40 -2.26 2.24", "Mo 1.42 -2.25 2.27", "Mo 2.82 -2.08 0.01", "Mo -3.91 0.24 0.01", "Mo 3.98 0.20 0.01"]}, "in_the_perfect_crystal": {"nearest_atoms": "8 Mo at 1.05–2.97 Å from the defect's middle", "host_atoms_that_moved_over_0.3_bonds": 1, "moment_added_to_the_cell_muB": 0.0, "atoms": ["Mo -0.69 -0.24 0.75", "Mo 0.78 0.26 -0.85", "Mo 1.65 0.02 2.09", "Mo -1.54 0.01 -2.21", "Mo -1.51 2.24 -0.05", "Mo 1.61 -2.22 -0.07", "Mo -1.60 -2.41 -0.13", "Mo 1.70 2.44 0.00", "Mo 0.05 2.25 2.15", "Mo 0.05 -2.29 2.20", "Mo 0.05 -2.22 -2.27", "Mo -3.19 0.01 -0.02", "Mo -1.85 0.09 2.68", "Mo 0.05 2.32 -2.32", "Mo 3.28 0.02 -0.10", "Mo 1.94 -0.06 -2.79"]}}, "notes_on_the_results": {"doubts": ["A self-interstitial's strain reaches much farther than those of the solutes on which the cells were tested. A dislocation with an edge component can absorb it as a step of climb, so the value is for one in each cell's length of line."]}, "run_times": ["PBEsol relaxation of the host alone in the dipole's cell, with a search for lower electronic states, in our DFT code (588 atoms): 166 s on one H200.", "a search of a defect's sites and shapes, with the learned potential PET-MAD, 2 runs (252 to 588 atoms): 424 to 437 s each on 16 vCPUs (AMD EPYC, Intel Xeon).", "PBEsol relaxation of the defect in the dipole's cell, with a search for lower electronic states, in our DFT code, 4 runs (589 atoms): 158 to 180 s each on one H100.", "PBEsol single point of the host alone in the dipole's cell, on a finer mesh, in our DFT code (588 atoms): 70 s on one H200.", "PBEsol single point of the defect in the dipole's cell, on a finer mesh, in our DFT code (589 atoms): 76 s on one H100.", "r²SCAN single point of the defect in the dipole's cell, with a search for lower electronic states, in our DFT code (589 atoms): 248 s on one H100.", "r²SCAN single point of the host alone in the dipole's cell, with a search for lower electronic states, in our DFT code (588 atoms): 254 s on one H200.", "RPBE single point of the defect in the dipole's cell, with a search for lower electronic states, in our DFT code (589 atoms): 135 s on one H100.", "RPBE single point of the host alone in the dipole's cell, with a search for lower electronic states, in our DFT code (588 atoms): 136 s on one H200.", "PBEsol relaxation of the host alone in the perfect supercell, with a search for lower electronic states, in our DFT code (252 atoms): 1,207 s on 16 vCPUs (AMD EPYC).", "PBEsol relaxation of the defect in the perfect supercell, with a search for lower electronic states, in our DFT code, 4 runs (253 atoms): 37 to 41 s each on one H100.", "PBEsol single point of the host alone in the perfect supercell, on a finer mesh, in our DFT code (252 atoms): 23 s on one H200.", "PBEsol single point of the defect in the perfect supercell, on a finer mesh, in our DFT code (253 atoms): 30 s on one H100.", "r²SCAN single point of the defect in the perfect supercell, with a search for lower electronic states, in our DFT code (253 atoms): 53 s on one H100.", "r²SCAN single point of the host alone in the perfect supercell, with a search for lower electronic states, in our DFT code (252 atoms): 2,073 s on 16 vCPUs (AMD EPYC).", "RPBE single point of the defect in the perfect supercell, with a search for lower electronic states, in our DFT code (253 atoms): 31 s on one H100.", "RPBE single point of the host alone in the perfect supercell, with a search for lower electronic states, in our DFT code (252 atoms): 1,298 s on 16 vCPUs (AMD EPYC)."]}